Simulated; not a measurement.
{"material": "P6₃/mmc Tb(0001) on Immm Sr₂PdO₃(001)", "family": "metals on semiconductors and insulators", "design": {"substrate": "Sr2PdO3", "film": "Tb", "fit": 1}, "method": "One abrupt interface between two stoichiometric slabs in vacuum, at 0 K, with the film strained to the substrate. Indices are on the axes of each space group's standard setting. Each crystal was relaxed beforehand in r²SCAN+rVV10 in VASP. The learned potential PET-MAD ranked its faces and endings, and with D3 chose the arrangement, and but for magnetic metals and some other magnets set the film's thinning and inner displacements and each slab's far face, which DFT holds as they are. r²SCAN+rVV10 in our DFT code (PAW, 480 eV, dipole correction) relaxed up to 6 Å on each side of the interface, and the same atoms of each slab alone, for up to three pairs of endings. The values are those of the pair with the highest work of separation less the cost of its two cuts, which is the potential's less what the bare slabs gain in DFT. Band edges are those of the unstrained bulk crystals in HSE06, plus any spin–orbit shift from r²SCAN in VASP, lined up by the atoms' potentials in each slab's middle, and followed to the interface along any field there.", "check_against_measurements": {"summary": "The barriers were compared with published measurements on 249 pairs, whatever face was measured and with a pair's two barriers related by its measured gap, and were 0.45 eV off for electrons and 0.53 for holes (root mean square), with the largest misses on wide gaps. Their differences between two substrates under one metal beat predicting none, though for electrons only narrowly without the gaps of over 5 eV, but those between two metals on one substrate didn't: they were 0.44 eV off against 0.38, though 70% of those measured at 0.2 eV or more had the right sign. The works were compared with those of 62 pairs, mostly from liquid drops on ceramics or glass and then raised by 28% (the median by which the solid metals' calculated surface energies exceed their liquids' measured surface tensions), and were 0.76 J/m² too high on average, most of all on nitrides, SiC and diamond, and their differences were worse than predicting none (1.04 against 0.54 J/m²). The dipole is unchecked. Where two metals' barriers were calculated to differ by 0.65 eV or more, the measured difference was typically a third of that, so a ranking of metals is the calculation's, and may not hold in real contacts. The 25 electron barriers that were calculated at 0.6 eV or less, with 1.5 eV or more for holes, were 0.5 eV too low on average. About a fifth of the library was added after this comparison: most of its magnets, ordered alloys and semimetals, every crystal of over 24 atoms, and those with Pr, Nd or a noble gas. Eleven electron barriers with those metals, seven of them Cr's, were then 0.77 eV off, or 0.43 without Cr on BN, which was 2.2 eV too low. Three more were stopped unfinished.", "properties": {"electron barrier": {"bar": "missed, with an error in a change of substrate of 0.63 eV, against a bar of 0.40 and 1.31 for predicting no change", "least_change_taken_as_resolved": "0.65 eV"}, "hole barrier": {"bar": "missed, with an error in a change of substrate of 0.80 eV, against a bar of 0.40 and 1.71 for predicting no change", "least_change_taken_as_resolved": "0.8 eV"}}, "failed": {"a barrier's change between two metals on one substrate": "an error of 0.44 eV, against a bar of 0.40 and 0.38 for predicting no change", "work of separation": "an error in a change of 1.04 J/m², against a bar of 0.45 and 0.54 for predicting no change"}}, "known_limit": "Against measurements of liquid metals on crystals with a gap, this method's works of separation did worse than predicting no change. They are those of ideal, clean faces, and can be many times the measured ones, above all on diamond, SiC and nitrides. Where our DFT code holds a lanthanide's 4f shell in the core, it uses pslibrary's PAW files with an added f projector. That projector was set by agreement with VASP, so a repeat in VASP isn't wholly independent. Our DFT code often warns that a k-mesh, which is shifted off Γ, lacks the crystal's symmetry. For 107 bulk crystals with that warning, the HSE06 gaps were within 0.1 eV of VASP's. Its effect on the slabs is untested.", "warnings": ["The 4f electrons of Tb are held in the core, as for a trivalent atom, by pslibrary's PAW files with an added f projector that was set by agreement with VASP.", "Nothing tests how far the two crystals would react in time, or whether this interface could be grown. Other faces, endings or oxygen contents can give very different values."], "caution": "Some of these results are doubtful; see the notes after them.", "substrate": {"formula": "Sr2PdO3", "space_group": "Immm", "lattice_lengths_A": [3.518, 3.992, 12.779], "face": "(001)", "cells_in_the_ending": 1, "outer_planes_before_relaxing": "SrO, PdO at 2.0 Å", "on_the_relaxed_bare_face": "each element's outermost atom lies at a depth of 0.0 Å for O, 0.2 Å for Sr and 2.0 Å for Pd", "hse06_gap_eV": 2.03, "r2scan_rvv10_gap_without_spin_orbit_coupling_eV": 0.57, "spin_orbit_coupling_included": true, "bare_ionisation_energy_eV": 3.9, "bare_electron_affinity_eV": 1.87}, "film": {"formula": "Tb", "space_group": "P6_3/mmc", "lattice_lengths_A": [3.636, 3.636, 5.632], "face": "(0001)", "cells_in_the_ending": 1, "outer_planes_before_relaxing": "Tb, Tb at 2.8 Å", "note": "The lattice lengths are the unstrained crystal's, and the bare levels the strained film's.", "bare_work_function_eV": 3.44}, "fit": "4 cells of Tb(0001) on 3 of Sr₂PdO₃(001), with [11-20] along [100], in 42.1 Å² and 92 atoms; the film is strained by −3.2% and −4.9% in the plane and +3.4% along its normal", "values": {"electron_barrier_eV": 0.92, "hole_barrier_eV": 1.11, "work_of_separation_J_per_m2": 2.7, "shortest_distance_across_A": 2.13, "interface_dipole_eV": 0.66}, "standard_errors": {}, "definitions": {"electron_barrier_eV": "The substrate's conduction edge less the Fermi level.", "hole_barrier_eV": "The Fermi level less the substrate's valence edge.", "work_of_separation_J_per_m2": "The energy to part the interface into two relaxed slabs, with the film still strained.", "shortest_distance_across_A": "The shortest distance between an atom of the substrate and one of the film.", "interface_dipole_eV": "How far joining raises the film's levels against the substrate's, from where a common vacuum level puts them."}, "search": ["the learned potential PET-MAD, with D3's dispersion, relaxed 32 placings, and has a work of separation of 2.50 J/m² for this one", "Sr₂PdO₃ ends, before relaxing and in one cell of its face, in SrO, PdO at 2.0 Å", "Tb ends, before relaxing and in one cell of its face, in Tb, Tb at 2.8 Å", "the potential has no spin, and was given Y in place of Tb"], "other_endings": [], "bonding": "shortest distance across 2.13 Å (Tb–O, the film's atom first); contacts within 1.17 times their covalent radii and 0.7 Å of both atoms' shortest: Tb–O 16.6 per nm² at 2.13–2.22 Å", "structure": {"cell_A": [[3.518, 0.0, 0.0], [0.0, 11.977, 0.0], [0.0, 0.0, 51.2]], "symbols": "O Sr Pd O Sr O O Sr Pd O Sr O O Sr Pd O Sr O O Sr Pd O Sr O O Sr Pd O Sr O O Sr Pd O Sr O O Sr Pd O Sr O O Sr Pd O Sr O O Sr Pd O Sr O O Sr Pd O Sr O O Sr Pd O Sr O O Sr Pd O Sr O Tb Tb Tb Tb Tb Tb Tb Tb Tb Tb Tb Tb Tb Tb Tb Tb Tb Tb Tb Tb", "substrate_atoms": 72, "positions_from_the_learned_potential_A": [[1.76, 2.0, 6.6], [3.52, 11.98, 6.74], [1.76, 1.99, 8.63], [1.75, 3.99, 8.55], [3.52, 3.99, 10.5], [1.76, 1.99, 10.68], [0.0, 3.99, 12.96], [1.76, 2.0, 13.13], [0.0, 3.99, 15.01], [0.0, 2.0, 15.01], [1.76, 2.0, 16.89], [0.0, 3.99, 17.06], [1.76, 2.0, 19.35], [3.52, 0.0, 19.52], [1.76, 2.0, 21.4], [1.76, 3.99, 21.4], [0.0, 3.99, 23.28], [1.76, 2.0, 23.45], [3.51, 11.9, 25.71], [1.78, 1.8, 25.88], [3.4, 11.94, 28.1], [0.08, 1.98, 27.77], [1.81, 2.08, 29.46], [1.23, 11.53, 32.03], [1.76, 5.99, 6.6], [3.52, 3.99, 6.74], [1.76, 5.99, 8.63], [1.75, 7.98, 8.55], [3.52, 7.98, 10.5], [1.76, 5.99, 10.68], [0.0, 7.98, 12.96], [1.76, 5.99, 13.13], [0.0, 7.98, 15.01], [0.0, 5.99, 15.01], [1.76, 5.99, 16.89], [0.0, 7.98, 17.06], [1.76, 5.99, 19.35], [3.52, 3.99, 19.52], [1.76, 5.99, 21.4], [1.76, 7.98, 21.4], [0.0, 7.98, 23.28], [1.76, 5.99, 23.45], [3.5, 4.01, 25.83], [1.77, 6.17, 25.88], [0.02, 4.0, 27.82], [0.08, 6.01, 27.8], [1.79, 5.93, 29.49], [0.11, 3.98, 30.05], [1.76, 9.98, 6.6], [3.52, 7.98, 6.74], [1.76, 9.98, 8.63], [1.75, 11.98, 8.55], [3.52, 11.98, 10.5], [1.76, 9.98, 10.68], [0.0, 11.98, 12.96], [1.76, 9.98, 13.13], [0.0, 11.98, 15.01], [0.0, 9.98, 15.01], [1.76, 9.98, 16.89], [0.0, 11.98, 17.06], [1.76, 9.98, 19.35], [3.52, 7.98, 19.52], [1.76, 9.98, 21.4], [1.76, 11.98, 21.4], [0.0, 11.98, 23.28], [1.76, 9.98, 23.45], [3.51, 8.06, 25.7], [1.75, 9.97, 25.96], [3.39, 8.02, 28.09], [3.09, 9.98, 28.38], [1.38, 9.95, 29.93], [1.25, 8.23, 31.98], [2.9, 6.82, 44.6], [1.14, 5.86, 41.78], [2.9, 6.84, 38.83], [1.17, 5.85, 35.73], [2.99, 7.14, 32.74], [1.14, 3.82, 44.6], [2.9, 2.86, 41.78], [1.14, 3.85, 38.83], [2.83, 2.89, 35.63], [0.42, 3.94, 32.2], [2.9, 0.83, 44.6], [1.14, 11.85, 41.78], [2.9, 0.85, 38.83], [1.14, 11.93, 36.06], [2.98, 0.67, 32.71], [1.14, 9.81, 44.6], [2.9, 8.85, 41.78], [1.14, 9.83, 38.83], [2.94, 8.79, 36.07], [1.22, 9.84, 33.47]], "relaxed_positions_A": [[1.76, 2.0, 6.6], [3.52, 11.98, 6.74], [1.76, 1.99, 8.63], [1.75, 3.99, 8.55], [3.52, 3.99, 10.5], [1.76, 1.99, 10.68], [0.0, 3.99, 12.96], [1.76, 2.0, 13.13], [0.0, 3.99, 15.01], [0.0, 2.0, 15.01], [1.76, 2.0, 16.89], [0.0, 3.99, 17.06], [1.76, 2.0, 19.35], [3.52, 0.0, 19.52], [1.76, 2.0, 21.4], [1.76, 3.99, 21.4], [0.0, 3.99, 23.28], [1.76, 2.0, 23.45], [3.52, 11.89, 25.7], [1.78, 1.83, 25.88], [3.4, 11.94, 28.06], [0.08, 1.99, 27.76], [1.8, 2.05, 29.44], [1.27, 11.52, 32.09], [1.76, 5.99, 6.6], [3.52, 3.99, 6.74], [1.76, 5.99, 8.63], [1.75, 7.98, 8.55], [3.52, 7.98, 10.5], [1.76, 5.99, 10.68], [0.0, 7.98, 12.96], [1.76, 5.99, 13.13], [0.0, 7.98, 15.01], [0.0, 5.99, 15.01], [1.76, 5.99, 16.89], [0.0, 7.98, 17.06], [1.76, 5.99, 19.35], [3.52, 3.99, 19.52], [1.76, 5.99, 21.4], [1.76, 7.98, 21.4], [0.0, 7.98, 23.28], [1.76, 5.99, 23.45], [3.5, 4.0, 25.81], [1.78, 6.16, 25.88], [0.02, 4.0, 27.8], [0.08, 6.0, 27.77], [1.79, 5.95, 29.45], [0.1, 4.0, 30.01], [1.76, 9.98, 6.6], [3.52, 7.98, 6.74], [1.76, 9.98, 8.63], [1.75, 11.98, 8.55], [3.52, 11.98, 10.5], [1.76, 9.98, 10.68], [0.0, 11.98, 12.96], [1.76, 9.98, 13.13], [0.0, 11.98, 15.01], [0.0, 9.98, 15.01], [1.76, 9.98, 16.89], [0.0, 11.98, 17.06], [1.76, 9.98, 19.35], [3.52, 7.98, 19.52], [1.76, 9.98, 21.4], [1.76, 11.98, 21.4], [0.0, 11.98, 23.28], [1.76, 9.98, 23.45], [3.52, 8.07, 25.7], [1.75, 9.98, 25.94], [3.4, 8.03, 28.05], [3.04, 9.98, 28.43], [1.35, 9.98, 29.97], [1.28, 8.37, 32.03], [2.87, 6.77, 44.59], [1.11, 5.81, 41.76], [2.87, 6.79, 38.81], [1.18, 5.74, 35.78], [3.01, 7.24, 32.71], [1.11, 3.77, 44.59], [2.87, 2.82, 41.76], [1.11, 3.8, 38.81], [2.76, 2.8, 35.68], [0.36, 3.99, 32.13], [2.87, 0.78, 44.59], [1.11, 11.8, 41.76], [2.87, 0.8, 38.81], [1.09, 11.92, 36.11], [3.01, 0.69, 32.73], [1.11, 9.76, 44.59], [2.87, 8.8, 41.76], [1.11, 9.79, 38.81], [2.93, 8.64, 36.13], [1.25, 9.91, 33.61]], "largest_force_eV_per_A": 0.068}, "notes_on_the_results": {"warnings": ["The joined cell has rearranged, moving an atom of O in Sr₂PdO₃ by 2.6 Å, and another search could end elsewhere.", "The crystals have begun to react or mix, and the values include that. These atoms have lost at least half of their shortest bonds to their own crystal, and are bonded to the other: 2 O of Sr₂PdO₃ (from Pd to Tb)."]}, "run_times": ["structure search with the learned potential PET-MAD and D3 (92 atoms): 260 s on 16 vCPUs (AMD EPYC).", "r²SCAN+rVV10 potentials and edges of a bulk crystal in our DFT code (6 atoms): 5 s on 16 vCPUs (AMD EPYC).", "HSE06 band edges of a bulk crystal in our DFT code (6 atoms): 12 s on 16 vCPUs (AMD EPYC).", "r²SCAN+rVV10 relaxation of a slab in our DFT code, 3 runs (20 to 92 atoms): 75 to 540 s each on 16 vCPUs (Intel Xeon).", "r²SCAN+rVV10 single point of a slab in our DFT code, 3 runs (20 to 92 atoms): 59 to 648 s each on 16 vCPUs (Intel Xeon)."]}